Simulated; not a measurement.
{"formula": "KGdPo2", "space_group": "R-3m", "property": "band gap", "method": {"name": "HSE06, without phonons or spin–orbit coupling, but for the values that name the coupling", "program": "dft", "known_error": "We have no test against measurement on compounds of Po or At, and in our tests on 56 of Tl, Pb or Bi, HSE06 without spin–orbit coupling missed the measured gap by 0.5 eV on average, and was usually too wide."}, "notes": ["Whether the gap is direct is judged in the zone of the magnetic cell, which is twice as large as the crystal's primitive cell and folds its bands.", "That is with the moments along c, and is only an estimate, since a magnet's band edges may be other states in the two methods.", "The remaining notes are on the crystal's structure and ground state.", "Nearly all the compounds of Po from which the hull is built are copies of like elements' compounds, so a missing competing phase is likelier than usual.", "r²SCAN+rVV10 can choose the wrong magnetic order, or give one to a crystal that really has none."], "values": {"band_gap_eV": 1.64, "gap_type": "direct", "least_direct_gap_eV": 1.64, "band_gap_with_spin_orbit_eV": 0.95}, "structure": {"cell": {"a": 4.596, "c": 24.858}, "sites": [["K", "3a", 0, 0, 0], ["Gd", "3b", 0, 0, 0.5], ["Po", "6c", 0, 0, 0.2386]], "relaxed_in": "r²SCAN+rVV10", "starting_structure": "a guess, made by putting other elements into another crystal's structure, with its cell estimated from like compounds, by learned potentials and a fit to DFT's volumes"}, "ground_state": {"method": "r²SCAN+rVV10", "program": "dft", "energy_above_hull_meV_per_atom": 0, "band_gap_eV": 1.38, "band_gap_with_spin_orbit_eV": 0.69, "magnetic_order": "antiferromagnetic"}, "notes_on_the_results": {"notes": ["The gap with spin–orbit coupling is HSE06's, less the 0.69 eV that the coupling takes from the gap in r²SCAN+rVV10 on this structure."]}, "run_times": {"this_property": ["HSE06 single point with band energies (8 atoms, 45 k-points, bands at 8 k-points, spin-polarised): 2.0 min on 16 vCPUs (Intel Xeon).", "PBEsol+U single point (8 atoms, 12 k-points, spin-polarised): 15 s on 4 vCPUs (Intel Xeon).", "HSE06 single point (8 atoms, 45 k-points, spin-polarised): 39 s on 16 vCPUs (Intel Xeon).", "Together these used 44 vCPU-minutes."]}}